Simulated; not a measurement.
{"film": "amorphous In–Zn oxide (In:Zn = 1:2)", "defect": "one added Cl", "series": "Added Cl atoms in amorphous In–Zn oxide (In:Zn = 1:2), from site to site", "method": "Plane-wave PAW DFT in our DFT code, at the one k-point (¼, ¼, ¼) and at the film's own fixed lattice. r²SCAN found the structures, with the middle of a smooth cutoff at 330 eV in the searches and then at 540 eV. HSE06, DD-PBE0 and HISS are single points at those structures, at 510 eV. DD-PBE0 has 1/ε∞ = 0.249 of exact exchange, by the film's calculated ε∞, and HISS is a double range-separated hybrid. An even number of electrons was relaxed without spin, and then tested for a lower magnetic state in r²SCAN, but not in the hybrids. \"HSE06, relaxed\" is no single point, but has each structure converged again in HSE06. At each charge DFT relaxed starting structures about the site. Where a first round of those gave a form of the wanted sort, with an even number of electrons, a learned potential proposed more. The lowest form of that sort was taken, which needn't be the lowest in the cell. Where hops were searched, it then settled, step by step, into any lower minimum that it reaches with its charge kept, either over less than 0.2 eV or, if that minimum is no hop away, by a way no higher than its lowest hop. The film wasn't annealed about it. Only the ion Cl⁻ was searched, between the film's atoms or in the place of an O that it pushes out. The first starts lay within about 3.5 Å of the chosen O, and were followed wherever they relaxed to. A hop moves the defect by over 1.5 Å, or changes which anions are bonded to each other. It keeps its charge all the way, and in r²SCAN has a barrier back of at least 0.15 eV. Ways on which the charge leaves for a band weren't aimed at, and don't count. A move of under 2.5 Å counts only if the ion both loses a metal and gains one. Changing places with an O was hardly searched. A hop may only cross the void that it's in, and leaving that can take several times as much, so the lowest doesn't show how mobile it is. A hop's barrier is r²SCAN's highest saddle over the start, with no zero-point energy or correction for images. Where it has several, those within 0.1 eV of that one were tested too, and some lower ones, as where its prefactor is large. Its rate adds the waiting time over any of them that lengthens the wait by a quarter or more in some method. An untested one may still be the slowest. A rate is along that one way, and counts no time in any minimum but the start. A hop's end may fall further. A single hop may be undone, so these aren't the activation energies of diffusion. Climbing-image nudged elastic bands (NEBs) ran towards the likeliest neighbouring minima. A saddle was sought at each hump, and any that converged was relaxed down both sides, until saddles, or NEBs with no hump, joined the two ends, or a few rounds had run. The lowest hops found are given, with each sort of end in turn. Rates are from harmonic transition-state theory with quantum modes and no thermal expansion, times Skodje and Truhlar's tunnelling factor for a parabolic barrier. A prefactor is one saddle's rate divided by exp(−barrier/kT), so it includes the zero-point energy, which the barrier leaves out. Every method's rate has r²SCAN's prefactor, in which any other mode within 15 cm⁻¹ of zero counts as 15. The modes are the whole cell's, at the lower cutoff. Structures and charges are r²SCAN's. A way that was still unjoined after a few rounds of NEBs was dropped, unless those put it under every joined hop, in which case more were run. In, Ga and Zn count as bonded to O, F or N within 2.65, 2.35 and 2.5 Å, and to Cl within 0.35 more. Two anions are bonded within 2.1 Å, or 2.3 with Cl. A metal's count of O leaves out an added O₂. Its bond to O is broken or made if it passes that length by 0.15 Å on both sides.", "film's_making": "The film is modelled by 7 cubic, periodic and stoichiometric cells of 156 atoms, with no surface and no hydrogen of their own. A learned potential cooled each from a melt, at 10 K/ps from 1,900 to 700 K, at no pressure. 1 more of this film's cells was dropped for beginning to crystallise. r²SCAN relaxed the cells to zero pressure, though a cube keeps a shear stress of about 1 GPa, and aged them: it put a vacancy (neutral, and +2) or a proton at each O, or a hydride beside each metal atom, relaxed, undid that and relaxed again, and kept any form that was over 0.04 eV lower with no O–O or metal–metal bond. A wider search can still find lower ones. A sputtered or ALD film isn't made so, and its structure may differ.", "known_errors": "At 14 sites of seven such defects in two compositions, r²SCAN's search was repeated with about twice the starts and paths. Two, of F and Cl in an O's place, found lower starts and hadn't ended. Of the others' 14 lowest barriers, eight stayed within 0.05 eV, and six fell, by 3 to 23%, so a lower hop is often missed. Converged again in cells four times as large, in r²SCAN at the lower cutoff, 13 barriers moved by 0.06 eV (root mean square; 4% of their mean), and one of them by about 20%. Another, which moves 26 atoms, didn't converge there. At the same structures, 94 r²SCAN barriers, none of them O₂'s, differed in VASP by 0.05 eV (root mean square; 4% of their mean), and the oxide ion's by 9%. Against the RPA at the same structures, 131 barriers of F, Cl, N₂ and the oxide ion differed by 8% in r²SCAN, 4% in HSE06, 5% in DD-PBE0 and 14% in HISS (root mean squares, over their mean of 1.3 eV). These defects' prefactors weren't tested, and nor was the harmonic approximation.", "lab_check": "We know of no measured barrier or rate that is surely this defect's, so these values are unchecked.", "cell": {"atoms": "In24 Zn48 O84", "side_Å": 12.48, "film's_density_g/cm³": 6.17}, "site": "cell 5, site 74, an O that was chosen at random, apart from its cell's others, though its defect then led to a lower form of the cell", "charges": [{"charge": "−1", "start": {"it_is": "a chloride ion", "its_anions": [{"atom": "Cl", "its_metals_(and_how_many_O_each_has)": "Zn at 2.25 Å (3 O), Zn at 2.53 Å (4 O), In at 2.59 Å (5 O)", "Bader_charge_e": -0.67}]}, "search": "21 relaxations at neighbouring places, 28 NEBs and 15 saddles, some of which may be the same", "hops": [{"hop": "Cl moves to another place", "its_move_Å": 3.08, "its_metals": {"kept": "Zn", "lost": "InZn", "gained": "Zn"}, "saddles_on_the_way": 1, "film's_change": {"furthest_move": "Cl by 3.08 Å", "move_over_0.5_Å": "1 Cl, 4 O and 1 Zn", "bonds_broken": "2 Zn–O", "bonds_made": "2 Zn–O"}, "saddle": {"its_unstable_mode_moves_most": "Cl", "its_anions": [{"atom": "Cl", "its_metals_(and_how_many_O_each_has)": "Zn at 2.21 Å (3 O), In at 2.55 Å (5 O), Zn at 2.56 Å (4 O), Zn at 2.78 Å (4 O)", "Bader_charge_e": -0.66}], "atoms_within_3.5_Å_of_the_moving_Cl_xyz": "Cl 0.00 0.00 0.00; Zn 0.58 2.03 0.63; In -1.45 -1.66 -1.27; Zn 1.32 -2.08 0.69; O 0.46 -2.45 -1.13; Zn 1.77 -0.97 -1.91; O -1.15 2.53 -0.26; O 1.68 -0.86 2.15; O -2.03 -2.11 0.87; O 2.47 1.91 0.28; O -2.81 -0.07 -1.51; O 2.91 -1.27 -0.31; O -0.59 1.30 -3.03", "imaginary_wavenumber_cm⁻¹": 97}, "end": {"it_is": "a chloride ion", "its_anions": [{"atom": "Cl", "its_metals_(and_how_many_O_each_has)": "Zn at 2.27 Å (3 O), Zn at 2.42 Å (4 O)", "Bader_charge_e": -0.67}]}, "end_over_the_start_eV": {"r²SCAN": 0.52, "HSE06": 0.56, "DD-PBE0": 0.56, "HISS": 0.58, "HSE06, relaxed": 0.56}, "barrier_eV": {"r²SCAN": 1.24, "HSE06": 1.21, "DD-PBE0": 1.21, "HISS": 1.12, "HSE06, relaxed": 1.21}, "barrier's_range_across_methods": {"eV": 0.12, "percent_of_their_mean": 10}, "zero-point_change_eV": 0.04, "rates": {"100 °C": {"prefactor_THz": 2.1, "log10_of_the_rate_per_second": {"r²SCAN": -4.4, "HSE06": -4.0, "DD-PBE0": -4.0, "HISS": -2.8, "HSE06, relaxed": -4.1}, "range_in_decades": 1.7}, "250 °C": {"prefactor_THz": 2.6, "log10_of_the_rate_per_second": {"r²SCAN": 0.5, "HSE06": 0.8, "DD-PBE0": 0.8, "HISS": 1.7, "HSE06, relaxed": 0.7}, "range_in_decades": 1.2}, "400 °C": {"prefactor_THz": 2.9, "log10_of_the_rate_per_second": {"r²SCAN": 3.2, "HSE06": 3.4, "DD-PBE0": 3.4, "HISS": 4.1, "HSE06, relaxed": 3.4}, "range_in_decades": 0.9}}}, {"hop": "Cl moves to another place", "its_move_Å": 2.97, "its_metals": {"kept": "Zn", "lost": "InZn", "gained": "InZn2"}, "saddles_on_the_way": 1, "film's_change": {"furthest_move": "Cl by 2.97 Å", "move_over_0.5_Å": "1 Cl, 7 O and 2 Zn", "bonds_broken": "1 In–O and 6 Zn–O", "bonds_made": "7 Zn–O"}, "saddle": {"its_unstable_mode_moves_most": "Cl", "its_anions": [{"atom": "Cl", "its_metals_(and_how_many_O_each_has)": "Zn at 2.32 Å (3 O), Zn at 2.37 Å (4 O), In at 2.55 Å (5 O)", "Bader_charge_e": -0.66}], "atoms_within_3.5_Å_of_the_moving_Cl_xyz": "Cl 0.00 0.00 0.00; Zn -0.72 -0.52 2.14; Zn 2.14 0.28 -0.98; In -1.33 1.44 -1.63; O 2.55 -1.18 0.41; O 0.94 1.56 -2.22; Zn -1.52 2.07 1.43; O -1.35 -0.36 -2.62; O -2.40 0.34 1.73; Zn 1.46 -2.50 -0.89; O -0.23 -3.05 -0.08; O -0.17 1.33 2.75; O -0.98 3.04 -0.26; O 0.45 -1.99 2.58; O 2.09 -1.24 -2.31", "imaginary_wavenumber_cm⁻¹": 48}, "end": {"it_is": "a chloride ion", "its_anions": [{"atom": "Cl", "its_metals_(and_how_many_O_each_has)": "Zn at 2.30 Å (4 O), Zn at 2.36 Å (3 O), Zn at 2.77 Å (4 O), In at 2.99 Å (5 O)", "Bader_charge_e": -0.67}]}, "end_over_the_start_eV": {"r²SCAN": 2.06, "HSE06": 2.08, "DD-PBE0": 2.09, "HISS": 2.14, "HSE06, relaxed": 2.08}, "barrier_eV": {"r²SCAN": 2.37, "HSE06": 2.4, "DD-PBE0": 2.41, "HISS": 2.5, "HSE06, relaxed": 2.39}, "barrier's_range_across_methods": {"eV": 0.13, "percent_of_their_mean": 5}, "zero-point_change_eV": -0.01, "rates": {"100 °C": {"prefactor_THz": 44.0, "log10_of_the_rate_per_second": {"r²SCAN": -18.4, "HSE06": -18.8, "DD-PBE0": -18.9, "HISS": -20.1, "HSE06, relaxed": -18.6}, "range_in_decades": 1.8}, "250 °C": {"prefactor_THz": 49.0, "log10_of_the_rate_per_second": {"r²SCAN": -9.1, "HSE06": -9.4, "DD-PBE0": -9.5, "HISS": -10.4, "HSE06, relaxed": -9.3}, "range_in_decades": 1.3}, "400 °C": {"prefactor_THz": 51.0, "log10_of_the_rate_per_second": {"r²SCAN": -4.0, "HSE06": -4.3, "DD-PBE0": -4.3, "HISS": -5.0, "HSE06, relaxed": -4.2}, "range_in_decades": 1.0}}}], "barriers_of_the_other_hops_that_were_found,_in_r²SCAN_at_the_lower_cutoff_eV": [2.77]}], "note_on_the_runs": "A run of rough relaxations has up to four, with the time of all and the steps of the longest.", "run_times": ["rough r²SCAN relaxations of a search, in our DFT code, 6 runs (157 atoms): 229 to 626 s each on 4 vCPUs (AMD EPYC, Intel Xeon).", "rough r²SCAN bands, with their saddles and descents, in our DFT code, 28 runs (157 atoms): 232 to 4,397 s each on 4 vCPUs (AMD EPYC, AMD EPYC 9755, Intel Xeon).", "r²SCAN saddle search and single point, in our DFT code, 2 runs (157 atoms): 197 to 199 s each on 8 vCPUs (AMD EPYC).", "single points in HSE06, DD-PBE0, HISS, with the search for lower states, in our DFT code, 4 runs (157 atoms): 36 to 37 s each on one H100.", "HSE06 saddle search and single point, in our DFT code, 2 runs (157 atoms): 29 to 42 s each on one H100.", "r²SCAN relaxation and single point, in our DFT code, 2 runs (157 atoms): 162 to 228 s each on 8 vCPUs (AMD EPYC).", "HSE06 relaxation and single point, in our DFT code, 2 runs (157 atoms): 19 to 20 s each on one H100.", "the whole cell's rough r²SCAN force constants, by finite differences, in our DFT code, 3 runs (157 atoms): 153 to 191 s each on one H100."]}